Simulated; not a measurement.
{"formula": "V4SiSe4", "space_group": "Pbam", "property": "magnetic ground state among collinear orders", "method": {"name": "r²SCAN+rVV10", "program": "dft", "known_error": "On metals of V to Ni other than oxides and halides in our tests, it told rightly whether a magnet has a net moment or is an antiferromagnet in 82 of 96, made strong magnets' net moments 14% too large on average, and gave moments to 13 of 22 that have no magnetic order. Its competing phases and elements may have used any of our builds. Put on one zero, their energies agreed within 0.13 meV per atom in nine of ten, but about one magnetic run in fifty ended in another state."}, "caution": "Some of these results are doubtful; see the notes after them.", "structure": {"cell": {"a": 9.586, "b": 16.721, "c": 4.43}, "sites": [["V", "4g", 0.0683, 0.1233, 0], ["V", "4g", 0.2161, 0.9616, 0], ["V", "4h", 0.1044, 0.8854, 0.5], ["V", "4h", 0.2006, 0.0602, 0.5], ["Si", "4e", 0, 0, 0.25], ["Se", "4g", 0.1743, 0.5971, 0], ["Se", "4g", 0.1681, 0.8152, 0], ["Se", "4h", 0.1083, 0.2001, 0.5], ["Se", "4h", 0.1516, 0.4367, 0.5]], "relaxed_in": "r²SCAN+rVV10", "starting_structure": "a guess, made by putting other elements into a known structure and scaling its cell"}, "values": {"magnetic_order": "none", "kind_of_order_is_decided_in_this_method": true, "net_moment_μB_per_formula_unit": 0.0}, "ground_state": {"method": "r²SCAN+rVV10", "program": "dft", "energy_above_hull_meV_per_atom": 144}, "notes_on_the_results": {"notes": ["No lower state came from starting with parallel or opposed spins.", "The ground state's bands, in r²SCAN+rVV10, touch or overlap only slightly, and that functional can close a real gap."]}}